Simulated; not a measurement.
{"series": "Local modes of C_O in monoclinic ZrO₂, by charge", "what_changes": "the charge", "about": "These values are gathered from the members' own records, and the series may have further members that aren't given here. A pair of members is compared in the methods that have both. The methods disagree on it if two put it in opposite orders, each by more than any stated margin, and it's otherwise too close to tell if one is within that margin. Signs are counted likewise. A percentage is null where the mean size is within the margin. Agreement between methods doesn't show that they're right.", "quantities": [{"quantity": "the harmonic wavenumber of the highest local vibrational mode of the defect's light atoms and their neighbours, in cm⁻¹", "methods_and_checks": ["Plane-wave PAW DFT in VASP, by finite displacements, in cells of 64 to 224 sites. Each method relaxes the defect itself, on one fixed lattice. A mode counts as local only outside the host's phonon bands, so a defect with none may still vibrate faster than one whose mode lies in a gap between them. Another method's value is for the mode that is highest in r²SCAN, though it may not be that method's own highest. It's r²SCAN's value times their ratio, which may be from a smaller cell or fewer k-points. A small v is a vacancy. For modes of heavier atoms, r²SCAN passed a check against 45 measured lines in semiconductors, with none in an oxide. It found no mode for one. Its harmonic values of the rest were 2.0% off on average and 9% at worst, and its changes between defects in one host were 8% off, with the right sign in 269 of the 270 that were over 3%. HSE06 was about 2% off, and PBEsol and RPBE 3 to 4% too low."], "members": [{"member": "-2", "note": "In r²SCAN it lies 3% above the host's phonon bands, but so near them that the longest longitudinal optical waves, which the cell lacks, may reach it. The light atom with the largest share is C (72%), which is nearest to Zr at 2.11 Å and Zr at 2.12 Å.", "r²SCAN": 828.0, "HSE06": 829.0, "PBEsol": 801.0, "RPBE": 820.0}, {"member": "+3", "note": "In r²SCAN it lies 28% above the host's phonon bands. The light atom with the largest share is C (60%), which is nearest to O at 1.38 Å and O at 1.40 Å.", "r²SCAN": 1031.0, "HSE06": 1082.0, "PBEsol": 1030.0, "RPBE": 1011.0}], "agreement": {"margin": 10.0, "all methods": {"on_each_member's_sign": {"agree": 2, "disagree": 0}, "on_each_pair's_order": {"agree": 1, "disagree": 0}}, "HSE06 against r²SCAN": {"on_each_member's_sign": {"agree": 2, "disagree": 0}, "on_each_pair's_order": {"agree": 1, "disagree": 0}, "mean_difference": 26.0, "mean_absolute_difference_as_percent_of_the_mean_size": 2.8, "mean_absolute_difference_in_changes_between_members_as_percent_of_their_mean_size": 24.6}, "PBEsol against r²SCAN": {"on_each_member's_sign": {"agree": 2, "disagree": 0}, "on_each_pair's_order": {"agree": 1, "disagree": 0}, "mean_difference": -14.0, "mean_absolute_difference_as_percent_of_the_mean_size": 1.5, "mean_absolute_difference_in_changes_between_members_as_percent_of_their_mean_size": 12.8}, "RPBE against r²SCAN": {"on_each_member's_sign": {"agree": 2, "disagree": 0}, "on_each_pair's_order": {"agree": 1, "disagree": 0}, "mean_difference": -14.0, "mean_absolute_difference_as_percent_of_the_mean_size": 1.5, "mean_absolute_difference_in_changes_between_members_as_percent_of_their_mean_size": 5.9}}}]}